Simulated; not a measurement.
{"formula": "FrCu2ICl2", "space_group": "P2_1/m", "property": "effective masses", "method": {"name": "r²SCAN+rVV10 without spin–orbit coupling or phonons, as the bare bands' conductivity masses, averaged over each edge's carriers at 300 K", "program": "The DFT code and BoltzTraP2 26.3.1"}, "notes": ["A carrier's mass is the harmonic mean over directions.", "The distance to the next band is the least at one k-point, among the states within 0.1 eV of the edge.", "Spin–orbit coupling on its heavy atoms can change the masses markedly.", "The remaining notes are on the crystal's structure and ground state.", "Nearly all the compounds of Fr from which the hull is built are copies of like elements' compounds, so a missing competing phase is likelier than usual.", "r²SCAN+rVV10 puts Cu's and Ag's filled d levels too high, so such a compound's gap is typically 1 to 2 eV too narrow, and can close."], "caution": "Some of these results are doubtful; see the notes after them.", "values": {"electron_mass_mₑ": 0.36, "electron_masses_by_direction_mₑ": {"at 15° from c": 0.32, "along b": 0.37, "at 15° from the normal to the bc plane": 0.42}, "electron_density_of_states_mass_mₑ": 0.36, "effective_density_of_conduction_states_at_300_K_per_cm3": 5.3e+18, "conduction_bottom_at": "Γ", "distance_to_the_next_conduction_band_eV": 1.05, "hole_mass_mₑ": 3.3, "hole_masses_by_direction_mₑ": {"at 3° from c": 1.8, "along b": 3.2, "at 3° from the normal to the bc plane": 25}, "hole_density_of_states_mass_mₑ": 3.9, "effective_density_of_valence_states_at_300_K_per_cm3": 1.9e+20, "valence_top_at": "Γ", "distance_to_the_next_valence_band_eV": 0.11}, "structure": {"cell": {"a": 7.531, "b": 5.743, "c": 8.33, "beta": 109.98}, "sites": [["Fr", "2e", 0.1593, 0.25, 0.3517], ["Cu", "4f", 0.3839, 0.5205, 0.8504], ["I", "2e", 0.6842, 0.25, 0.9013], ["Cl", "2e", 0.1325, 0.25, 0.7667], ["Cl", "2e", 0.6505, 0.25, 0.389]], "relaxed_in": "r²SCAN+rVV10", "starting_structure": "a guess, made by putting other elements into another crystal's structure, with its cell estimated from like compounds, by learned potentials and a fit to DFT's volumes"}, "ground_state": {"method": "r²SCAN+rVV10", "program": "dft", "energy_above_hull_meV_per_atom": 0, "magnetic_order": "none"}, "notes_on_the_results": {"on_the_method": {"known_error": "We have no test on bands as narrow as its holes', whose masses depend strongly on the functional, and whose real carriers often hop as small polarons, while in our tests the electrons' masses of 12 semiconductors were 8% off HSE06's."}}, "run_times": {"this_property": ["r²SCAN+rVV10 single point with band energies, 6 runs (12 atoms, 36 k-points): from 17 s (bands at 53 k-points) to 90 s (bands at 320 k-points) on 16 vCPUs (Intel Xeon), summing to 5.3 min.", "BoltzTraP2, band interpolation and Boltzmann transport (12 atoms, 7 bands, 523 irreducible k-points): 20 s on 4 vCPUs (AMD EPYC).", "Together these used 86 vCPU-minutes."]}}